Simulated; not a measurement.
{"title": "Ordered monolayers of R–SiMe₂(NMe₂) (R = 1H,1H,2H,2H-perfluorodecyl) on 4H-SiC(0001), with one OH on each top Si atom", "method": "Plane-wave PAW DFT in VASP 6.6.1, at 0 K with no vibrations. rev-vdW-DF2 relaxed the structures, and r²SCAN+rVV10, optB88-vdW and BEEF-vdW are single points on those. The three vdW-DFs use VASP's recommended PAW datasets at 500 eV, and r²SCAN+rVV10 harder ones at 600 eV. The single points have real-space projectors, a dipole correction and on a metal a finer mesh of k-points than the relaxations. Smearing is Gaussian, of 0.15 eV on a metal and otherwise 0.03, and energies are extrapolated to none. At each density, rigid molecules with extended chains were packed from random starts, the learned potential PET-MAD-S with D3 relaxed and varied the best of those, and DFT relaxed the lowest few. The free molecule is the lowest of up to four conformers, with its chain extended.", "known_errors": "This kind of calculation missed our marks against measured monolayers, each of which was compared at its measured density, or else at the one with the lowest energy per molecule. For 33 layers the change of work function was off by 0.5 to 0.6 eV (69 to 87%, by the functional), mostly too negative, which is about as poor as guessing one value. Only 8 of those were measured from a clean face, and there rev-vdW-DF2 was off by 0.4 eV (56%). The tilts of 22 were off by 23° (109%), mostly too large. The thicknesses of 13 were off by 18%, and the densities of 18 by 19%, both mostly too small. The energies are unchecked. A second, harder search of 55 random layers found a packing over 0.1 eV lower for 3 of them, by up to 0.3 eV (16%). It moved their changes of work function, which depend strongly on the packing, by about 0.14 eV (12%) on average, and by up to 1.6 eV. Finer k-points moved 16 layers' energies by at most 0.02 eV (0.3% on average). The layer is a perfect crystal with at most three molecules in its cell, on a flat face. So small a cell can space the heads unevenly, which overstates a layer's crowding. A real layer has disordered chains, domains and pinholes, and may rebuild the face, as thiolates do on Cu, Ag and Au by binding adatoms. The search started from the stated form of the head, with acidic protons free to move, so another form may be lower. No barrier to forming the layer, or to its falling apart, was calculated. The energies leave out the entropy that a gas loses on binding, and any solvent, so they don't by themselves say which density forms. ", "face": {"name": "4H-SiC(0001), with one OH on each top Si atom", "made": "The slab was cut from the bulk crystal, with 4 bilayers and an H-capped back. The lowest bilayer and its H are held. The best arrangements from annealing with the learned potential PET-MAD-S were at most 0.01 eV lower in DFT. It keeps the lattice constants of r²SCAN+rVV10, and was relaxed again in each layer's own cell.", "reference": "In some cells the clean face takes another form, which in rev-vdW-DF2 lowers its energy by 0.17 eV per nm², and changes its work function by +0.25 eV. The energies and changes of work function all count from that form, whose gain per area and vacuum level are from runs in one such cell.", "caveat": "The full, ordered layer is an idealised ending. It ends on a hexagonally stacked bilayer, which is one of this polytype's two sorts of terrace."}, "molecule": {"formula": "C₁₄H₁₆F₁₇NSi", "smiles": "CN(C)[Si](C)(C)CCC(F)(F)C(F)(F)C(F)(F)C(F)(F)C(F)(F)C(F)(F)C(F)(F)C(F)(F)F", "R": "1H,1H,2H,2H-perfluorodecyl"}, "equation": "O–H* + R–SiMe₂(NMe₂) → O–SiMe₂R* + HNMe₂", "notation": "* marks what is on the face, and a negative energy is downhill from the clean face and the gas. A tilt is from the face's normal, and the thickness runs from the clean face's highest atom to each molecule's highest, both other than H, and is averaged over the cell's molecules. The change of work function is that of the vacuum level over the face, against that under the slab. It leaves out band bending.", "layers": [{"molecules_per_nm²": 3.05, "area_per_molecule_Å²": 32.8, "molecules_in_the_cell": 1, "k_points": "3×3", "energy_of_the_equation_per_molecule_eV": {"rev-vdW-DF2": -0.76, "r²SCAN+rVV10": -0.98, "optB88-vdW": -1.32, "BEEF-vdW": -0.66}, "energy_per_area_in_rev-vdW-DF2_eV_per_nm²": -2.3, "change_of_work_function_eV": {"rev-vdW-DF2": 0.97, "r²SCAN+rVV10": 1.01, "optB88-vdW": 0.98, "BEEF-vdW": 1.01}, "tilt_of_each_tail_degrees": [27], "thickness_Å": 14.1, "gauche_bonds_within_the_cell's_tails": 0, "each_molecule's_bonds_to_the_face_Å": ["Si–O 1.68"], "packings_relaxed_with_the_potential": 80, "DFT's_other_packings_above_it_eV_per_molecule": [0.01, 0.02]}, {"molecules_per_nm²": 2.44, "area_per_molecule_Å²": 40.9, "molecules_in_the_cell": 1, "k_points": "2×3", "energy_of_the_equation_per_molecule_eV": {"rev-vdW-DF2": -0.67, "r²SCAN+rVV10": -0.9, "optB88-vdW": -1.25, "BEEF-vdW": -0.64}, "energy_per_area_in_rev-vdW-DF2_eV_per_nm²": -1.6, "change_of_work_function_eV": {"rev-vdW-DF2": 0.21, "r²SCAN+rVV10": 0.24, "optB88-vdW": 0.21, "BEEF-vdW": 0.22}, "tilt_of_each_tail_degrees": [47], "thickness_Å": 11.9, "gauche_bonds_within_the_cell's_tails": 0, "each_molecule's_bonds_to_the_face_Å": ["Si–O 1.68"], "packings_relaxed_with_the_potential": 80, "DFT's_other_packings_above_it_eV_per_molecule": [0.01, 0.05]}, {"molecules_per_nm²": 2.04, "area_per_molecule_Å²": 49.1, "molecules_in_the_cell": 1, "k_points": "2×3", "energy_of_the_equation_per_molecule_eV": {"rev-vdW-DF2": -0.91, "r²SCAN+rVV10": -1.13, "optB88-vdW": -1.48, "BEEF-vdW": -0.92}, "energy_per_area_in_rev-vdW-DF2_eV_per_nm²": -1.9, "change_of_work_function_eV": {"rev-vdW-DF2": 0.23, "r²SCAN+rVV10": 0.27, "optB88-vdW": 0.24, "BEEF-vdW": 0.25}, "tilt_of_each_tail_degrees": [55], "thickness_Å": 10.3, "gauche_bonds_within_the_cell's_tails": 0, "each_molecule's_bonds_to_the_face_Å": ["Si–O 1.67"], "packings_relaxed_with_the_potential": 80, "DFT's_other_packings_above_it_eV_per_molecule": [0.0, 0.06]}], "between_the_densities": {"molecules_per_nm²_with_the_lowest_energy_per_molecule": {"rev-vdW-DF2": 2.04, "r²SCAN+rVV10": 2.04, "optB88-vdW": 2.04, "BEEF-vdW": 2.04}, "one_density_is_within_0.05_eV_of_the_lowest_in_every_method": true, "energy_of_each_added_molecule_eV": {"from 2.04 to 2.44 per nm²": {"rev-vdW-DF2": 0.5, "r²SCAN+rVV10": 0.3, "optB88-vdW": -0.1, "BEEF-vdW": 0.7}, "from 2.44 to 3.05 per nm²": {"rev-vdW-DF2": -1.1, "r²SCAN+rVV10": -1.3, "optB88-vdW": -1.6, "BEEF-vdW": -0.7}}, "note": "An added molecule's energy is a small difference between two layers, which magnifies their errors several times."}, "structure_of_one_layer": {"molecules_per_nm²": 3.05, "cell_Å": [[-5.326, 3.075, 0.0], [0.0, -6.15, 0.0], [0.0, 0.0, 48.0]], "atoms_Å": ["C -2.66 1.54 2.10 held", "H -2.66 1.54 1.00 held", "Si -1.78 -3.08 2.73 held", "C -1.78 -3.07 4.63", "Si -2.66 1.54 5.26", "C -2.66 1.53 7.15", "Si -0.88 -4.60 7.78", "C -0.86 -4.60 9.67", "Si -2.64 -4.59 10.26", "O -2.56 -4.44 11.91", "H -1.86 1.13 12.29", "C 0.00 -0.00 2.10 held", "H 0.00 0.00 1.00 held", "Si -4.44 -1.54 2.73 held", "C -4.44 -1.54 4.63", "Si -0.00 -0.00 5.26", "C -5.33 3.07 7.15", "Si -3.56 -3.08 7.77", "C -3.56 -3.08 9.66", "Si -5.34 -3.08 10.28", "O -5.40 -3.06 11.95", "H 0.63 0.60 12.32", "C -2.66 -1.54 2.10 held", "H -2.66 -1.54 1.00 held", "Si -1.78 0.00 2.73 held", "C -1.78 -0.00 4.62", "Si -2.66 -1.54 5.26", "C -2.66 -1.54 7.16", "Si -0.89 -1.54 7.80", "C -0.90 -1.55 9.72", "Si -2.69 -1.54 10.28", "O -2.85 -1.58 11.94", "H -2.45 -2.40 12.31", "C 0.00 -3.08 2.10 held", "H 0.00 -3.07 1.00 held", "Si -4.44 1.54 2.73 held", "C -4.44 1.54 4.62", "Si 0.00 -3.07 5.26", "C -5.32 0.01 7.15", "Si -3.56 0.00 7.80", "C -3.56 0.01 9.71", "Si -5.32 0.00 10.39", "O -5.32 -0.02 12.04", "Si 0.11 -2.93 13.71", "C 1.64 -2.09 14.35", "C -1.37 -2.02 14.40", "C 0.09 -4.60 14.64", "C 0.22 -4.33 16.16", "C -0.26 -5.51 16.98", "F 0.47 -6.64 16.67", "F -1.59 -5.79 16.69", "C -0.18 -5.33 18.53", "F -0.65 -4.09 18.86", "F 1.14 -5.40 18.90", "C -1.01 -6.39 19.33", "F -2.32 -6.01 19.33", "F -0.91 -7.60 18.70", "C -0.55 -6.58 20.82", "F -0.37 -5.35 21.37", "F 0.63 -7.26 20.83", "C -1.60 -7.38 21.68", "F -2.64 -6.55 21.98", "F -2.06 -8.43 20.95", "C -1.02 -7.94 23.03", "F -0.29 -6.95 23.64", "F -0.19 -8.99 22.75", "C -2.12 -8.42 24.02", "F -2.70 -7.34 24.61", "F -3.08 -9.12 23.34", "C -1.60 -9.36 25.16", "F -2.59 -9.53 26.07", "F -0.53 -8.80 25.78", "F -1.24 -10.57 24.68", "H 1.73 -1.06 13.99", "H 2.54 -2.65 14.06", "H 1.59 -2.07 15.44", "H -2.30 -2.61 14.34", "H -1.52 -1.07 13.88", "H -1.19 -1.81 15.46", "H 0.91 -5.27 14.33", "H -0.85 -5.13 14.44", "H -0.38 -3.46 16.48", "H 1.26 -4.13 16.44"]}, "run_times": ["rev-vdW-DF2 relaxation of a molecule in VASP, with the learned potential PET-MAD-S choosing the steps, 4 runs (49 atoms): 867 to 4,683 s each on 32 vCPUs (AMD EPYC).", "single points of a molecule in VASP, in rev-vdW-DF2, optB88-vdW, BEEF-vdW (49 atoms): 1,238 s on 32 vCPUs (AMD EPYC).", "single points of a molecule in VASP, in r²SCAN+rVV10 (49 atoms): 1,118 s on 32 vCPUs (AMD EPYC).", "rev-vdW-DF2 relaxation of a molecule in VASP, with the learned potential PET-MAD-S choosing the steps (10 atoms): 458 s on 8 vCPUs (AMD EPYC).", "single points of a molecule in VASP, in rev-vdW-DF2, optB88-vdW, BEEF-vdW (10 atoms): 708 s on 8 vCPUs (AMD EPYC).", "single points of a molecule in VASP, in r²SCAN+rVV10 (10 atoms): 599 s on 8 vCPUs (AMD EPYC).", "search over packings with the learned potential PET-MAD-S and D3, 3 runs (83 to 105 atoms): 737 to 790 s each on 16 vCPUs (AMD EPYC).", "rev-vdW-DF2 relaxation in VASP, with the learned potential PET-MAD-S choosing the steps, 13 runs (55 to 105 atoms): 254 to 738 s each on 32 vCPUs (AMD EPYC, Intel Xeon).", "rev-vdW-DF2 relaxation in VASP, with the learned potential PET-MAD-S choosing the steps, 2 runs (44 atoms): 324 to 899 s each on 16 vCPUs (AMD EPYC).", "single points in VASP, in rev-vdW-DF2, optB88-vdW, BEEF-vdW, 5 runs (55 to 105 atoms): 309 to 537 s each on 32 vCPUs (AMD EPYC, Intel Xeon).", "single points in VASP, in r²SCAN+rVV10, 6 runs (44 to 105 atoms): 300 to 625 s each on 32 vCPUs (AMD EPYC, Intel Xeon).", "single points in VASP, in rev-vdW-DF2, with spin, 3 runs (83 to 105 atoms): 240 to 590 s each on 32 vCPUs (AMD EPYC).", "single points in VASP, in rev-vdW-DF2, optB88-vdW, BEEF-vdW (44 atoms): 298 s on 16 vCPUs (AMD EPYC)."]}